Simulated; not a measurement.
{"series": "Adsorption of Ta(NtBu)(NEt2)3 on Si(111)", "what_changes": "how the surface is ended", "about": "These values are gathered from the members' own records, and the series may have further members that aren't given here. A pair of members is compared in the methods that have both. The methods disagree on it if two put it in opposite orders, each by more than any stated margin, and it's otherwise too close to tell if one is within that margin. Signs are counted likewise. A percentage is null where the mean size is within the margin. Agreement between methods doesn't show that they're right.", "quantities": [{"quantity": "adsorption energy, in eV", "methods_and_checks": ["Plane-wave PAW DFT, with one adsorbate in a periodic slab's cell. A learned potential proposed the poses, r²SCAN+rVV10 relaxed the best, and the other functionals took its lowest structure, which they relaxed again on metals and left as it was elsewhere, so another form may be lower in them. Each value is for the lowest structure found in which the adsorbate stays whole, counted from the clean slab and the free adsorbate, and is negative for binding. A member that reacted in every start, or in effect in its lowest structure, is missing. Reactions weren't searched for and no barrier was calculated, so a member with no remark on a lower product may be only metastable too. Members can also differ in their cell, as each one's coverage shows, and unlike surfaces in their slab's thickness and in how fully they're ended."], "members": [{"member": "Si(111), with one CH₃ on each top Si atom", "note": "0.7 per nm²; no bond to the surface; its class is unchecked against measurements", "r²SCAN+rVV10": -0.81, "rev-vdW-DF2": -0.74, "HSE06-D3": -0.84, "ωB97M-V": -0.94}, {"member": "Si(111), with one Cl on each top Si atom", "note": "0.7 per nm²; no bond to the surface; its class is unchecked against measurements; its own record has a doubt", "r²SCAN+rVV10": -0.79, "rev-vdW-DF2": -0.72, "RPBE-D3": -0.73, "HSE06-D3": -0.87}, {"member": "Si(111), with one H on each top Si atom", "note": "0.7 per nm²; no bond to the surface; its class is unchecked against measurements", "r²SCAN+rVV10": -0.72, "rev-vdW-DF2": -0.75, "RPBE-D3": -0.73, "HSE06-D3": -0.95, "ωB97M-V": -0.92}]}]}